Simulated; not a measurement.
{"material": "Fm-3m Rb₂Se(111) on Pnma LaFeO₃(110)", "family": "junctions of semiconductors and insulators", "design": {"substrate": "LaFeO3", "film": "Rb2Se", "fit": 1}, "method": "One abrupt interface between two stoichiometric slabs in vacuum, at 0 K, with the film strained to the substrate. Indices are on the axes of each space group's standard setting. Each crystal was relaxed beforehand in r²SCAN+rVV10 in VASP. The learned potential PET-MAD ranked its faces and endings, and with D3 chose the arrangement, and but for magnetic metals and some other magnets set the film's thinning and inner displacements and each slab's far face, which DFT holds as they are. r²SCAN+rVV10 in our DFT code (PAW, 480 eV, dipole correction) relaxed up to 6 Å on each side of the interface, and the same atoms of each slab alone, for up to three pairs of endings. The values are those of the pair with the highest work of separation less the cost of its two cuts, which is the potential's less what the bare slabs gain in DFT. Band edges are those of the unstrained bulk crystals in HSE06, plus any spin–orbit shift from r²SCAN in VASP, lined up by the atoms' potentials in each slab's middle, and followed to the interface along any field there.", "check_against_measurements": {"summary": "The valence offsets were compared with published measurements on 103 pairs, whatever face was measured, and the conduction offsets on 40, many of them derived from measured gaps. They were 0.91 and 0.93 eV off (root mean square). Half of the valence offsets were within 0.38 eV, but 19 missed by over 1 eV, and the worst by 3.9 eV. Sorted afterwards, those with a face that is said to be made neutral by a partly filled plane, or with a warning of a field, did no better than predicting no change, and those with a gap of over 6 eV were about 1.2 eV off. The work and the dipole are unchecked. About a fifth of the library was added after this comparison: most of its magnets, ordered alloys and semimetals, every crystal of over 24 atoms, and those with Pr, Nd or a noble gas.", "properties": {"valence offset": {"bar": "missed, with a mean error in a change of 0.92 eV, against a bar of 0.35 and 1.76 for predicting no change", "least_change_taken_as_resolved": "0.95 eV"}, "conduction offset": {"bar": "missed, with a mean error in a change of 0.70 eV, against a bar of 0.35 and 1.42 for predicting no change", "least_change_taken_as_resolved": "0.95 eV"}}}, "known_limit": "Our DFT code often warns that a k-mesh, which is shifted off Γ, lacks the crystal's symmetry. For 107 bulk crystals with that warning, the HSE06 gaps were within 0.1 eV of VASP's. Its effect on the slabs is untested.", "warnings": ["HSE06 can miss a magnet's gap by over 1 eV. It makes those of iron(III)'s and chromium(III)'s oxides too wide, and those of manganese(II)'s compounds too narrow.", "Nothing tests how far the two crystals would react in time, or whether this interface could be grown. Other faces, endings or oxygen contents can give very different values."], "caution": "Some of these results are doubtful; see the notes after them.", "substrate": {"formula": "LaFeO3", "space_group": "Pnma", "lattice_lengths_A": [5.544, 7.82, 5.533], "face": "(110)", "cells_in_the_ending": 1, "outer_planes_before_relaxing": "LaO₂, O at 0.5 Å, Fe₂ at 1.3 Å, LaO₃ at 2.3 Å (the cut goes through a plane of La₂O₅, and leaves it partly filled, with LaO₂)", "on_the_relaxed_bare_face": "each element's outermost atom lies at a depth of 0.0 Å for La, 0.2 Å for O and 1.3 Å for Fe", "space_group_note": "The group is that without the spins. The cell was relaxed in a magnetic order of lower symmetry.", "hse06_gap_eV": 3.66, "r2scan_rvv10_gap_without_spin_orbit_coupling_eV": 1.7, "spin_orbit_coupling_included": false, "bare_ionisation_energy_eV": 5.25, "bare_electron_affinity_eV": 1.59}, "film": {"formula": "Rb2Se", "space_group": "Fm-3m", "lattice_lengths_A": [7.993, 7.993, 7.993], "face": "(111)", "cells_in_the_ending": 1, "outer_planes_before_relaxing": "Rb, Se at 1.2 Å, Rb at 2.3 Å", "on_the_relaxed_bare_face": "each element's outermost atom lies at a depth of 0.0 Å for Rb and 1.2 Å for Se", "note": "The lattice lengths are the unstrained crystal's, and the bare levels the strained film's.", "hse06_gap_eV": 2.63, "r2scan_rvv10_gap_without_spin_orbit_coupling_eV": 2.12, "spin_orbit_coupling_included": true, "bare_ionisation_energy_eV": 3.28, "bare_electron_affinity_eV": 0.65}, "fit": "2 cells of Rb₂Se(111) on 1 of LaFeO₃(110), with [10-1] along [001], in 53.0 Å² and 104 atoms; the film is strained by −2.1% and −2.1% in the plane and +2.1% along its normal", "values": {"valence_offset_eV": 2.13, "conduction_offset_eV": 1.1, "work_of_separation_J_per_m2": 0.75, "shortest_distance_across_A": 2.82, "interface_dipole_eV": 0.16, "alignment": "staggered (type II), with the lower conduction edge in LaFeO₃ and the higher valence edge in Rb₂Se"}, "standard_errors": {}, "definitions": {"valence_offset_eV": "The film's valence edge less the substrate's.", "conduction_offset_eV": "The film's conduction edge less the substrate's.", "work_of_separation_J_per_m2": "The energy to part the interface into two relaxed slabs, with the film still strained.", "shortest_distance_across_A": "The shortest distance between an atom of the substrate and one of the film.", "interface_dipole_eV": "How far joining raises the film's levels against the substrate's, from where a common vacuum level puts them."}, "search": ["the learned potential PET-MAD, with D3's dispersion, relaxed 48 placings of 3 pairs of endings, and has a work of separation of 0.80 J/m² for this one", "LaFeO₃ ends, before relaxing and in one cell of its face, in LaO₂, O at 0.5 Å, Fe₂ at 1.3 Å, LaO₃ at 2.3 Å (the cut goes through a plane of La₂O₅, and leaves it partly filled, with LaO₂)", "Rb₂Se ends, before relaxing and in one cell of its face, in Rb, Se at 1.2 Å, Rb at 2.3 Å", "the potential has no spin, and was given Ga in place of Fe"], "other_endings": ["in the same DFT with LaFeO₃ ending in LaO₂, O at 0.4 Å, Fe₂ at 1.2 Å, LaO₃ at 2.2 Å (the cut goes through a plane of La₂O₅, and leaves it partly filled, with LaO₂), which ranks 0.09 J/m² behind: valence offset +1.74 eV, conduction offset +0.71 eV, dipole −1.00 eV and work of separation 0.64 J/m², with a bare ionisation energy of 6.02 eV for LaFeO₃ and Rb–O nearest across (its joined cell's furthest atom, of O, moved 0.57 Å)", "in the same DFT with LaFeO₃ ending in LaO₂, O at 0.4 Å, Fe₂ at 1.2 Å, LaO₃ at 2.2 Å (the cut goes through a plane of La₂O₅, and leaves it partly filled, with LaO₂), which ranks 0.11 J/m² behind: valence offset +2.18 eV, conduction offset +1.16 eV, dipole −0.43 eV and work of separation 0.69 J/m², with a bare ionisation energy of 5.90 eV for LaFeO₃ and Rb–O nearest across (its joined cell's furthest atom, of O, moved 1.50 Å; less sure, for a rearranged joined cell)"], "bonding": "shortest distance across 2.82 Å (Rb–O, the film's atom first); contacts within 1.17 times their covalent radii and 0.7 Å of both atoms' shortest: Rb–O 5.7 per nm² at 2.82–3.01 Å, Se–La 1.9 per nm² at 2.93 Å", "magnetism": ["bulk LaFeO₃ is antiferromagnetic, with 4.0 µB on Fe, which came lowest from 4 collinear starts in VASP's r²SCAN before it was relaxed, by 93 meV for each magnetic atom; longer and non-collinear orders weren't tried, and the real crystal's may differ", "in our DFT code's spheres, which differ from VASP's, its magnetic atoms nearest the interface have 3.4 to 3.6 µB on Fe, against 3.4 to 3.6 µB on Fe at the bare face; inside the slab they have 3.8 µB on Fe", "LaFeO₃'s cells are counted as magnetic ones, and its slab's moments needn't cancel", "LaFeO₃'s edges leave out spin–orbit coupling", "with spins started as in the bulk, the joined cell has 0.0 µB, and its parts 0.0"], "moments_of_the_structures_atoms_bohr_magnetons": [-0.01, -0.26, -0.15, -0.19, -3.62, -3.38, 0.03, -0.0, -0.0, -0.05, -0.06, -0.07, -0.01, -0.06, 3.7, 3.75, 0.01, -0.0, 0.01, -0.03, -0.02, -0.04, 0.0, -0.01, -3.75, -3.75, 0.01, 0.0, 0.01, 0.01, 0.0, 0.01, -0.0, 0.01, 3.78, 3.78, 0.0, 0.0, 0.0, -0.0, 0.01, -0.0, 0.0, -0.01, -3.78, -3.78, -0.0, 0.0, -0.0, -0.0, -0.01, -0.0, -0.0, -0.0, 3.77, 3.77, 0.02, 0.0, 0.04, 0.03, 0.04, -0.0, 0.0, -0.01, -3.72, -3.74, 0.07, 0.01, 0.07, 0.05, 0.05, -0.01, 0.0, -0.03, 3.63, 3.4, 0.18, 0.13, 0.26, 0.01, -0.0, -0.0, 0.0, 0.0, 0.0, 0.0, 0.0, 0.0, 0.0, 0.0, 0.0, 0.0, -0.0, -0.0, 0.0, 0.0, 0.0, 0.0, 0.0, 0.0, 0.0, 0.0, 0.0, 0.0], "structure": {"cell_A": [[5.533, 0.0, 0.0], [0.0, 9.585, 0.0], [0.0, 0.0, 50.4]], "symbols": "La O O O Fe Fe O La O O O O La O Fe Fe O La O O O O La O Fe Fe O La O O O O La O Fe Fe O La O O O O La O Fe Fe O La O O O O La O Fe Fe O La O O O O La O Fe Fe O La O O O O La O Fe Fe O O O La Rb Se Rb Rb Se Rb Rb Se Rb Rb Se Rb Rb Se Rb Rb Se Rb Rb Se Rb Rb Se Rb", "substrate_atoms": 80, "positions_from_the_learned_potential_A": [[5.38, 9.5, 7.12], [0.11, 7.27, 6.76], [3.01, 9.46, 7.32], [4.55, 2.18, 7.46], [2.95, 1.55, 8.28], [5.52, 6.4, 8.29], [1.14, 0.71, 8.98], [2.7, 8.11, 9.27], [2.37, 3.11, 9.26], [4.36, 5.3, 9.2], [1.51, 5.97, 9.28], [5.14, 8.03, 9.32], [5.48, 3.06, 9.36], [3.94, 0.87, 9.77], [5.53, 0.03, 10.49], [2.76, 4.78, 10.23], [1.53, 8.69, 11.24], [5.53, 6.43, 11.45], [0.37, 1.65, 11.52], [4.01, 3.74, 11.46], [1.26, 4.33, 11.54], [3.12, 6.39, 11.5], [2.77, 1.61, 11.69], [4.33, 8.89, 11.86], [2.77, 8.02, 12.63], [0.0, 3.22, 12.63], [1.21, 7.07, 13.43], [2.73, 4.91, 13.62], [2.35, 0.07, 13.7], [4.33, 2.06, 13.73], [1.56, 2.78, 13.79], [5.12, 4.77, 13.82], [5.5, 9.51, 13.9], [3.97, 7.36, 14.09], [0.0, 6.41, 14.89], [2.77, 1.62, 14.89], [1.56, 5.46, 15.69], [0.04, 3.31, 15.89], [0.41, 8.05, 15.96], [3.97, 0.46, 15.99], [1.21, 1.18, 16.05], [3.18, 3.17, 16.08], [2.8, 7.91, 16.16], [4.33, 5.76, 16.35], [2.77, 4.81, 17.15], [0.0, 0.02, 17.15], [1.21, 3.86, 17.95], [2.73, 1.71, 18.15], [2.35, 6.45, 18.22], [4.33, 8.44, 18.25], [1.56, 9.16, 18.31], [5.12, 1.57, 18.35], [5.5, 6.31, 18.42], [3.97, 4.16, 18.61], [5.53, 3.21, 19.37], [2.76, 8.0, 19.4], [1.54, 2.35, 20.2], [5.53, 0.03, 20.34], [0.35, 4.82, 20.55], [4.01, 6.9, 20.51], [1.24, 7.48, 20.58], [3.12, 9.57, 20.53], [2.76, 4.8, 20.59], [4.28, 2.51, 20.77], [2.76, 1.61, 21.58], [5.52, 6.45, 21.83], [1.17, 0.76, 22.27], [2.7, 8.2, 22.64], [2.4, 3.22, 22.7], [4.31, 5.24, 22.79], [1.61, 5.95, 22.85], [5.12, 8.1, 22.79], [5.51, 3.11, 22.68], [3.91, 0.91, 23.1], [0.14, 0.13, 23.75], [2.76, 4.8, 23.74], [1.71, 9.04, 24.6], [0.25, 1.84, 24.71], [2.78, 4.09, 25.36], [2.58, 1.68, 25.1], [5.38, 9.52, 43.64], [5.38, 6.32, 42.38], [2.61, 7.92, 41.11], [5.38, 6.33, 38.84], [2.61, 7.92, 37.63], [5.38, 9.52, 36.42], [2.61, 7.92, 34.13], [5.38, 9.52, 32.92], [5.38, 6.32, 31.71], [5.45, 9.55, 29.25], [5.27, 6.4, 28.45], [2.44, 7.32, 26.7], [2.61, 4.73, 43.64], [2.61, 1.53, 42.38], [5.38, 3.13, 41.11], [2.61, 1.53, 38.84], [5.38, 3.13, 37.63], [2.61, 4.73, 36.42], [5.38, 3.13, 34.13], [2.61, 4.73, 32.92], [2.61, 1.53, 31.71], [2.56, 4.68, 29.4], [2.7, 1.46, 28.05], [5.34, 3.6, 26.85]], "relaxed_positions_A": [[5.38, 9.5, 7.12], [0.11, 7.27, 6.76], [3.01, 9.46, 7.32], [4.55, 2.18, 7.46], [2.95, 1.55, 8.28], [5.52, 6.4, 8.29], [1.14, 0.71, 8.98], [2.7, 8.11, 9.27], [2.37, 3.11, 9.26], [4.36, 5.3, 9.2], [1.51, 5.97, 9.28], [5.14, 8.03, 9.32], [5.48, 3.06, 9.36], [3.94, 0.87, 9.77], [5.53, 0.03, 10.49], [2.76, 4.78, 10.23], [1.53, 8.69, 11.24], [5.53, 6.43, 11.45], [0.37, 1.65, 11.52], [4.01, 3.74, 11.46], [1.26, 4.33, 11.54], [3.12, 6.39, 11.5], [2.77, 1.61, 11.69], [4.33, 8.89, 11.86], [2.77, 8.02, 12.63], [0.0, 3.22, 12.63], [1.21, 7.07, 13.43], [2.73, 4.91, 13.62], [2.35, 0.07, 13.7], [4.33, 2.06, 13.73], [1.56, 2.78, 13.79], [5.12, 4.77, 13.82], [5.5, 9.51, 13.9], [3.97, 7.36, 14.09], [0.0, 6.41, 14.89], [2.77, 1.62, 14.89], [1.56, 5.46, 15.69], [0.04, 3.31, 15.89], [0.41, 8.05, 15.96], [3.97, 0.46, 15.99], [1.21, 1.18, 16.05], [3.18, 3.17, 16.08], [2.8, 7.91, 16.16], [4.33, 5.76, 16.35], [2.77, 4.81, 17.15], [0.0, 0.02, 17.15], [1.21, 3.86, 17.95], [2.73, 1.71, 18.15], [2.35, 6.45, 18.22], [4.33, 8.44, 18.25], [1.56, 9.16, 18.31], [5.12, 1.57, 18.35], [5.5, 6.31, 18.42], [3.97, 4.16, 18.61], [5.54, 3.21, 19.4], [2.76, 7.99, 19.42], [1.57, 2.32, 20.19], [5.53, 0.04, 20.35], [0.38, 4.84, 20.54], [4.01, 6.87, 20.52], [1.23, 7.51, 20.59], [3.14, 9.57, 20.55], [2.77, 4.79, 20.62], [4.31, 2.52, 20.81], [2.78, 1.61, 21.62], [5.53, 6.45, 21.86], [1.14, 0.76, 22.3], [2.71, 8.19, 22.67], [2.39, 3.25, 22.72], [4.32, 5.23, 22.81], [1.62, 5.97, 22.87], [5.1, 8.11, 22.8], [5.51, 3.11, 22.74], [3.88, 0.9, 23.14], [0.12, 0.11, 23.8], [2.76, 4.81, 23.78], [1.71, 9.03, 24.61], [0.25, 1.88, 24.71], [2.79, 4.05, 25.39], [2.59, 1.68, 25.15], [5.38, 9.52, 43.66], [5.38, 6.32, 42.39], [2.62, 7.92, 41.12], [5.38, 6.32, 38.86], [2.62, 7.92, 37.64], [5.38, 9.51, 36.43], [2.62, 7.92, 34.15], [5.38, 9.52, 32.93], [5.38, 6.32, 31.72], [5.44, 9.55, 29.32], [5.28, 6.41, 28.43], [2.45, 7.35, 26.76], [2.61, 4.72, 43.66], [2.62, 1.52, 42.39], [5.39, 3.12, 41.12], [2.62, 1.53, 38.86], [5.38, 3.13, 37.64], [2.62, 4.72, 36.43], [5.38, 3.13, 34.15], [2.62, 4.72, 32.93], [2.62, 1.53, 31.72], [2.56, 4.69, 29.44], [2.7, 1.45, 28.06], [5.35, 3.59, 26.91]], "largest_force_eV_per_A": 0.045}, "notes_on_the_results": {"warnings": ["LaFeO₃'s bare levels, and so the dipole, are those of its partly filled plane, and may be far from a real surface's. So may the line-up, where the crystals hardly bond.", "The joined cell has rearranged, moving an atom of O in LaFeO₃ by 1.3 Å, and another search could end elsewhere."]}, "run_times": ["structure search with the learned potential PET-MAD and D3 (104 atoms): 302 s on 16 vCPUs (Intel Xeon).", "r²SCAN+rVV10 potentials and edges of a bulk crystal in our DFT code, 2 runs (3 to 20 atoms): 5 to 11 s each on 16 vCPUs (AMD EPYC).", "HSE06 band edges of a bulk crystal in our DFT code, 2 runs (3 to 20 atoms): 5 to 29 s each on 16 vCPUs (AMD EPYC).", "r²SCAN+rVV10 relaxation of a slab in our DFT code, 7 runs (24 to 104 atoms): 41 to 990 s each on 16 vCPUs (Intel Xeon).", "r²SCAN+rVV10 single point of a slab in our DFT code, 7 runs (24 to 104 atoms): 27 to 243 s each on 16 vCPUs (AMD EPYC, Intel Xeon)."]}